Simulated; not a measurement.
{"material": "Pm-3m LuPd(100) on I-4 Cu₂ZnSnS₄(001)", "family": "metals on semiconductors and insulators", "design": {"substrate": "Cu2ZnSnS4", "film": "LuPd", "fit": 1}, "method": "One abrupt interface between two stoichiometric slabs in vacuum, at 0 K, with the film strained to the substrate. Indices are on the axes of each space group's standard setting. Each crystal was relaxed beforehand in r²SCAN+rVV10 in VASP. The learned potential PET-MAD ranked its faces and endings, and with D3 chose the arrangement, and but for magnetic metals and some other magnets set the film's thinning and inner displacements and each slab's far face, which DFT holds as they are. r²SCAN+rVV10 in our DFT code (PAW, 480 eV, dipole correction) relaxed up to 6 Å on each side of the interface, and the same atoms of each slab alone, for up to three pairs of endings. The values are those of the pair with the highest work of separation less the cost of its two cuts, which is the potential's less what the bare slabs gain in DFT. Band edges are those of the unstrained bulk crystals in HSE06, plus any spin–orbit shift from r²SCAN in VASP, lined up by the atoms' potentials in each slab's middle, and followed to the interface along any field there.", "check_against_measurements": {"summary": "The barriers were compared with published measurements on 249 pairs, whatever face was measured and with a pair's two barriers related by its measured gap, and were 0.45 eV off for electrons and 0.53 for holes (root mean square), with the largest misses on wide gaps. Their differences between two substrates under one metal beat predicting none, though for electrons only narrowly without the gaps of over 5 eV, but those between two metals on one substrate didn't: they were 0.44 eV off against 0.38, though 70% of those measured at 0.2 eV or more had the right sign. The works were compared with those of 62 pairs, mostly from liquid drops on ceramics or glass and then raised by 28% (the median by which the solid metals' calculated surface energies exceed their liquids' measured surface tensions), and were 0.76 J/m² too high on average, most of all on nitrides, SiC and diamond, and their differences were worse than predicting none (1.04 against 0.54 J/m²). The dipole is unchecked. Where two metals' barriers were calculated to differ by 0.65 eV or more, the measured difference was typically a third of that, so a ranking of metals is the calculation's, and may not hold in real contacts. The 25 electron barriers that were calculated at 0.6 eV or less, with 1.5 eV or more for holes, were 0.5 eV too low on average. About a fifth of the library was added after this comparison: most of its magnets, ordered alloys and semimetals, every crystal of over 24 atoms, and those with Pr, Nd or a noble gas. Eleven electron barriers with those metals, seven of them Cr's, were then 0.77 eV off, or 0.43 without Cr on BN, which was 2.2 eV too low. Three more were stopped unfinished.", "properties": {"electron barrier": {"bar": "missed, with an error in a change of substrate of 0.63 eV, against a bar of 0.40 and 1.31 for predicting no change", "least_change_taken_as_resolved": "0.65 eV"}, "hole barrier": {"bar": "missed, with an error in a change of substrate of 0.80 eV, against a bar of 0.40 and 1.71 for predicting no change", "least_change_taken_as_resolved": "0.8 eV"}}, "failed": {"a barrier's change between two metals on one substrate": "an error of 0.44 eV, against a bar of 0.40 and 0.38 for predicting no change", "work of separation": "an error in a change of 1.04 J/m², against a bar of 0.45 and 0.54 for predicting no change"}}, "warnings": ["The 4f electrons of Lu are held in the core, as for a trivalent atom, by pslibrary's PAW files with an added f projector that was set by agreement with VASP.", "Nothing tests how far the two crystals would react in time, or whether this interface could be grown. Other faces, endings or oxygen contents can give very different values."], "caution": "Some of these results are doubtful; see the notes after them.", "substrate": {"formula": "Cu2ZnSnS4", "space_group": "I-4", "lattice_lengths_A": [5.396, 5.396, 10.769], "face": "(001)", "cells_in_the_ending": 2, "outer_planes_before_relaxing": "CuZn, S₄ at 1.3 Å, Cu₂Sn₂ at 2.7 Å", "on_the_relaxed_bare_face": "each element's outermost atom lies at a depth of 0.0 Å for Cu, 0.0 Å for S, 0.1 Å for Zn and 1.5 Å for Sn", "hse06_gap_eV": 1.33, "r2scan_rvv10_gap_without_spin_orbit_coupling_eV": 0.49, "spin_orbit_coupling_included": true, "bare_ionisation_energy_eV": 5.64, "bare_electron_affinity_eV": 4.31}, "film": {"formula": "LuPd", "space_group": "Pm-3m", "lattice_lengths_A": [3.395, 3.395, 3.395], "face": "(100)", "cells_in_the_ending": 1, "outer_planes_before_relaxing": "Lu, Pd at 1.7 Å", "on_the_relaxed_bare_face": "each element's outermost atom lies at a depth of 0.0 Å for Lu and 1.5 Å for Pd", "note": "The lattice lengths are the unstrained crystal's, and the bare levels the strained film's.", "bare_work_function_eV": 3.64}, "fit": "5 cells of LuPd(100) on 2 of Cu₂ZnSnS₄(001), with [02-1] along [110], in 58.2 Å² and 120 atoms; the film is strained by +0.5% and +0.5% in the plane and −0.4% along its normal", "values": {"electron_barrier_eV": 0.18, "hole_barrier_eV": 1.15, "work_of_separation_J_per_m2": 3.32, "shortest_distance_across_A": 2.62, "interface_dipole_eV": -0.86}, "standard_errors": {"electron_barrier_eV": 0.2, "hole_barrier_eV": 0.2, "interface_dipole_eV": 0.2}, "definitions": {"electron_barrier_eV": "The substrate's conduction edge less the Fermi level.", "hole_barrier_eV": "The Fermi level less the substrate's valence edge.", "work_of_separation_J_per_m2": "The energy to part the interface into two relaxed slabs, with the film still strained.", "shortest_distance_across_A": "The shortest distance between an atom of the substrate and one of the film.", "interface_dipole_eV": "How far joining raises the film's levels against the substrate's, from where a common vacuum level puts them.", "standard_errors": "Rough allowances for tied endings, a field in a slab, charge in r²SCAN's bands or a semimetal's gap on the k-mesh. They aren't statistical, and leave out the method's own error."}, "search": ["the learned potential PET-MAD, with D3's dispersion, relaxed 64 placings of 4 pairs of endings, and has a work of separation of 3.59 J/m² for this one", "Cu₂ZnSnS₄(001) is made neutral by a partly filled outer plane, and ends, before relaxing and in 2 cells of its face, in CuZn, S₄ at 1.3 Å, Cu₂Sn₂ at 2.7 Å", "LuPd ends, before relaxing and in one cell of its face, in Lu, Pd at 1.7 Å"], "other_endings": ["in the same DFT with Cu₂ZnSnS₄ ending in CuSn, S₄ at 1.4 Å, Cu₂Zn₂ at 2.7 Å, which ranks 0.59 J/m² behind: electron barrier 0.08 eV, hole barrier 1.25 eV, dipole −0.45 eV and work of separation 2.70 J/m², with a bare ionisation energy of 5.33 eV for Cu₂ZnSnS₄ and Lu–S nearest across (its joined cell's furthest atom, of Cu, moved 1.20 Å; less sure, for charge in r²SCAN's own bands, states deep in a bare slab's gap, a rearranged joined cell and a rearranged bare slab)"], "bonding": "shortest distance across 2.62 Å (Lu–S, the film's atom first); contacts within 1.17 times their covalent radii and 0.7 Å of both atoms' shortest: Lu–S 25.8 per nm² at 2.62–3.02 Å, Lu–Zn 6.9 per nm² at 2.79–3.13 Å, Lu–Cu 1.7 per nm² at 2.80 Å, Pd–S 1.7 per nm² at 2.85 Å, Pd–Zn 1.7 per nm² at 3.00 Å, Lu–Sn 1.7 per nm² at 3.22 Å", "structure": {"cell_A": [[5.396, 5.396, 0.0], [-5.396, 5.396, 0.0], [0.0, 0.0, 51.84]], "symbols": "Cu Zn S S S S Cu Sn Cu Sn S S S S Cu Zn Cu Zn S S S S Cu Sn Cu Sn S S S S Cu Zn Cu Zn S S S S Cu Sn Cu Sn S S S S Cu Zn Cu Zn S S S S Cu Sn Cu Sn S S S S Cu Zn Cu Zn S S S S Cu Sn Cu Sn S S S S Cu Zn Pd Lu Pd Lu Pd Lu Pd Lu Pd Lu Pd Lu Pd Lu Pd Lu Pd Lu Pd Lu Pd Lu Pd Lu Pd Lu Pd Lu Pd Lu Pd Lu Pd Lu Pd Lu Pd Lu Pd Lu", "substrate_atoms": 80, "positions_from_the_learned_potential_A": [[2.67, 2.72, 6.65], [0.03, 10.75, 6.82], [1.31, 1.46, 7.6], [-1.31, 9.31, 7.6], [1.28, 6.79, 7.2], [-1.29, 3.99, 7.21], [-0.23, 2.87, 8.82], [-2.44, 5.2, 8.79], [0.24, 7.92, 8.82], [2.46, 5.6, 8.78], [1.25, 4.0, 10.19], [-1.24, 6.79, 10.19], [1.3, 9.43, 10.19], [-1.3, 1.37, 10.19], [5.39, 5.4, 11.48], [2.7, 2.7, 11.47], [0.0, 5.39, 11.51], [2.69, 8.1, 11.5], [4.0, 4.13, 12.79], [-4.0, 6.67, 12.79], [-1.39, 4.13, 12.79], [1.39, 6.67, 12.79], [2.7, 5.4, 14.18], [0.0, 8.09, 14.18], [-2.7, 5.4, 14.18], [0.0, 2.7, 14.18], [3.97, 6.7, 15.57], [-3.97, 4.09, 15.57], [-1.43, 6.7, 15.57], [1.43, 4.09, 15.57], [2.7, 2.7, 16.87], [-5.4, 5.4, 16.87], [-2.7, 2.7, 16.87], [0.0, 5.4, 16.87], [1.31, 1.43, 18.17], [-1.31, 9.36, 18.17], [1.31, 6.82, 18.17], [-1.31, 3.97, 18.17], [0.0, 2.7, 19.56], [-2.7, 5.4, 19.56], [0.0, 8.09, 19.56], [2.7, 5.4, 19.56], [1.27, 4.0, 20.96], [-1.27, 6.79, 20.96], [1.27, 9.4, 20.96], [-1.27, 1.39, 20.96], [0.0, 0.0, 22.26], [2.7, 2.7, 22.26], [0.0, 5.4, 22.26], [-2.7, 2.7, 22.26], [4.0, 4.13, 23.56], [-4.0, 6.67, 23.56], [-1.39, 4.13, 23.56], [1.39, 6.67, 23.56], [2.7, 5.4, 24.95], [0.0, 8.09, 24.95], [-2.7, 5.4, 24.95], [0.0, 2.7, 24.95], [3.97, 6.7, 26.34], [-3.97, 4.09, 26.34], [-1.43, 6.7, 26.34], [1.43, 4.09, 26.34], [2.64, 2.66, 27.64], [5.36, 5.36, 27.6], [-2.7, 2.74, 27.71], [0.04, 5.44, 27.61], [-4.05, 6.69, 28.92], [-1.41, 9.36, 28.92], [1.25, 6.88, 28.99], [-1.07, 3.91, 28.96], [-0.12, 2.08, 30.47], [-3.17, 4.68, 30.15], [-0.2, 8.06, 30.35], [3.15, 5.88, 30.23], [1.78, 4.57, 32.05], [-1.46, 6.39, 31.57], [-0.14, 9.08, 32.52], [0.75, 1.46, 32.64], [-0.5, 4.38, 31.27], [-2.07, 2.6, 31.99], [1.0, 1.36, 45.19], [-0.08, 3.52, 43.78], [1.0, 1.36, 42.03], [-0.07, 3.52, 40.36], [1.0, 1.36, 38.67], [-0.09, 3.51, 37.08], [1.1, 1.3, 35.42], [-0.15, 3.57, 33.9], [-1.16, 5.68, 45.19], [-2.24, 7.83, 43.78], [-1.16, 5.68, 42.03], [-2.23, 7.84, 40.36], [-1.15, 5.68, 38.67], [-2.2, 7.84, 37.0], [-1.2, 5.8, 35.31], [-2.37, 7.95, 33.47], [-0.08, 8.91, 45.19], [4.24, 5.68, 43.78], [-0.08, 8.92, 42.03], [4.24, 5.68, 40.36], [-0.07, 8.92, 38.67], [4.24, 5.71, 36.97], [-0.08, 8.98, 35.28], [4.0, 5.71, 33.59], [-2.24, 2.44, 45.19], [-3.32, 4.6, 43.78], [-2.24, 2.44, 42.03], [-3.31, 4.6, 40.36], [-2.23, 2.44, 38.67], [-3.29, 4.56, 36.93], [2.9, 7.85, 35.04], [-3.24, 4.73, 33.35], [2.08, 4.6, 45.19], [1.0, 6.75, 43.78], [2.08, 4.6, 42.03], [1.0, 6.76, 40.36], [2.08, 4.6, 38.67], [1.0, 6.77, 36.89], [2.09, 4.54, 35.48], [0.73, 6.74, 33.26]], "relaxed_positions_A": [[2.67, 2.72, 6.65], [0.03, 10.75, 6.82], [1.31, 1.46, 7.6], [-1.31, 9.31, 7.6], [1.28, 6.79, 7.2], [-1.29, 3.99, 7.21], [-0.23, 2.87, 8.82], [-2.44, 5.2, 8.79], [0.24, 7.92, 8.82], [2.46, 5.6, 8.78], [1.25, 4.0, 10.19], [-1.24, 6.79, 10.19], [1.3, 9.43, 10.19], [-1.3, 1.37, 10.19], [5.39, 5.4, 11.48], [2.7, 2.7, 11.47], [0.0, 5.39, 11.51], [2.69, 8.1, 11.5], [4.0, 4.13, 12.79], [-4.0, 6.67, 12.79], [-1.39, 4.13, 12.79], [1.39, 6.67, 12.79], [2.7, 5.4, 14.18], [0.0, 8.09, 14.18], [-2.7, 5.4, 14.18], [0.0, 2.7, 14.18], [3.97, 6.7, 15.57], [-3.97, 4.09, 15.57], [-1.43, 6.7, 15.57], [1.43, 4.09, 15.57], [2.7, 2.7, 16.87], [-5.4, 5.4, 16.87], [-2.7, 2.7, 16.87], [0.0, 5.4, 16.87], [1.31, 1.43, 18.17], [-1.31, 9.36, 18.17], [1.31, 6.82, 18.17], [-1.31, 3.97, 18.17], [0.0, 2.7, 19.56], [-2.7, 5.4, 19.56], [0.0, 8.09, 19.56], [2.7, 5.4, 19.56], [1.27, 4.0, 20.96], [-1.27, 6.79, 20.96], [1.27, 9.4, 20.96], [-1.27, 1.39, 20.96], [0.0, 0.0, 22.26], [2.7, 2.7, 22.26], [0.0, 5.4, 22.26], [-2.7, 2.7, 22.26], [4.0, 4.13, 23.56], [-4.0, 6.67, 23.56], [-1.39, 4.13, 23.56], [1.39, 6.67, 23.56], [2.7, 5.4, 24.95], [0.0, 8.09, 24.95], [-2.7, 5.4, 24.95], [0.0, 2.7, 24.95], [3.97, 6.7, 26.34], [-3.97, 4.09, 26.34], [-1.43, 6.7, 26.34], [1.43, 4.09, 26.34], [2.65, 2.66, 27.63], [5.36, 5.36, 27.61], [-2.68, 2.72, 27.71], [0.04, 5.45, 27.64], [-4.07, 6.71, 28.91], [-1.41, 9.37, 28.91], [1.25, 6.91, 29.01], [-1.1, 3.94, 28.95], [-0.1, 2.04, 30.51], [-3.17, 4.73, 30.19], [-0.24, 8.07, 30.33], [3.13, 5.89, 30.26], [1.79, 4.57, 32.13], [-1.44, 6.38, 31.64], [-0.13, 9.04, 32.49], [0.76, 1.44, 32.63], [-0.55, 4.32, 31.32], [-2.07, 2.56, 32.05], [1.01, 1.35, 45.21], [-0.07, 3.5, 43.8], [1.01, 1.35, 42.05], [-0.07, 3.51, 40.38], [1.01, 1.35, 38.68], [-0.08, 3.49, 37.11], [1.15, 1.27, 35.46], [-0.13, 3.52, 33.96], [-1.15, 5.66, 45.21], [-2.23, 7.82, 43.8], [-1.15, 5.67, 42.05], [-2.22, 7.83, 40.38], [-1.14, 5.67, 38.68], [-2.21, 7.83, 37.02], [-1.17, 5.75, 35.37], [-2.37, 7.93, 33.53], [-0.07, 8.9, 45.21], [4.25, 5.66, 43.8], [-0.07, 8.9, 42.05], [4.25, 5.67, 40.38], [-0.07, 8.9, 38.68], [4.26, 5.7, 37.02], [-0.12, 8.95, 35.36], [4.06, 5.65, 33.68], [-2.23, 2.42, 45.21], [-3.31, 4.58, 43.8], [-2.23, 2.43, 42.05], [-3.3, 4.59, 40.38], [-2.22, 2.43, 38.68], [-3.29, 4.54, 36.96], [2.89, 7.83, 35.02], [-3.23, 4.71, 33.41], [2.09, 4.58, 45.21], [1.01, 6.74, 43.8], [2.09, 4.59, 42.05], [1.01, 6.75, 40.38], [2.09, 4.59, 38.68], [1.01, 6.75, 36.94], [2.1, 4.54, 35.52], [0.77, 6.74, 33.37]], "largest_force_eV_per_A": 0.038}, "notes_on_the_results": {"known_limit": "Against measurements of liquid metals on crystals with a gap, this method's works of separation did worse than predicting no change. They are those of ideal, clean faces, and can be many times the measured ones, above all on diamond, SiC and nitrides. Where our DFT code holds a lanthanide's 4f shell in the core, it uses pslibrary's PAW files with an added f projector. That projector was set by agreement with VASP, so a repeat in VASP isn't wholly independent. Our DFT code often warns that a k-mesh, which is shifted off Γ, lacks the crystal's symmetry. For 107 bulk crystals with that warning, the HSE06 gaps were within 0.1 eV of VASP's. Its effect on the slabs is untested. ", "warnings": ["Cu₂ZnSnS₄'s bare levels, and so the dipole, are those of its partly filled plane, and may be far from a real surface's. So may the line-up, where the crystals hardly bond.", "The Fermi level has reached r²SCAN's own conduction band, whose carriers hold it back, so the barriers are less sure. The edges are read just behind the relaxed atoms.", "The joined cell has rearranged, moving an atom of S in Cu₂ZnSnS₄ by 2.2 Å, and another search could end elsewhere.", "The crystals have begun to react or mix, and the values include that. These atoms have lost at least half of their shortest bonds to their own crystal, and are bonded to the other: 1 S of Cu₂ZnSnS₄ (from Sn to Lu), 1 S of Cu₂ZnSnS₄ (from Zn to Lu) and 1 Zn of Cu₂ZnSnS₄ (from S to Lu).", "Alone, the slab of Cu₂ZnSnS₄ has rearranged, moving an atom of Zn by 1.3 Å. Its bare levels are that slab's, and the work is measured against it."]}, "run_times": ["structure search with the learned potential PET-MAD and D3 (120 atoms): 402 s on 16 vCPUs (AMD EPYC).", "r²SCAN+rVV10 potentials and edges of a bulk crystal in our DFT code (8 atoms): 14 s on 16 vCPUs (AMD EPYC).", "HSE06 band edges of a bulk crystal in our DFT code (8 atoms): 19 s on 16 vCPUs (AMD EPYC).", "r²SCAN+rVV10 relaxation of a slab in our DFT code, 3 runs (40 to 120 atoms): 177 to 5,127 s each on 16 vCPUs (Intel Xeon).", "r²SCAN+rVV10 single point of a slab in our DFT code, 3 runs (40 to 120 atoms): 194 to 2,592 s each on 16 vCPUs (Intel Xeon).", "r²SCAN+rVV10 relaxation of a slab in our DFT code, 2 runs (80 atoms): 40 to 178 s each on 16 vCPUs (AMD EPYC, Intel Xeon).", "r²SCAN+rVV10 single point of a slab in our DFT code, 2 runs (80 atoms): 59 to 153 s each on 16 vCPUs (AMD EPYC, Intel Xeon)."]}